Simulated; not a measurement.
{"formula": "RbNaIn4", "space_group": "P6/mmm", "property": "orbital make-up of the electronic states", "method": {"name": "r²SCAN, with Löwdin's projections of the states", "program": "our DFT code", "known_error": "In our tests on 61 crystals, our DFT code and VASP agreed within 0.05 eV on a centre and 1 point on a share nine times in ten, but another choice of orbitals often changes a share by 10 to 60% of itself, and typically moves a centre by 0.1 eV, or by 0.3 for an early metal's d and 0.7 for a metal's p."}, "notes": ["Our DFT code projects the states on free atoms' orbitals, made orthogonal by Löwdin's method, and our own script averages over energy, so counts and shares are approximate.", "A shell's centre is the mean energy of the middle 80% of its filled states, over all its element's atoms, and its marks are the means around their 10% and 90% points. Its count includes its share of the bonds, so a formally empty shell has one too.", "Energies are from the Fermi level, and states are counted down to −17 eV. A shell may have gaps between its marks, so its centre is a mean and needn't be a level. Weight in a distant band can pull a mark far out, and the centre too.", "Densities of states are of both spins, and are converged to about 5%, except beside narrow peaks and in dips. Those at the Fermi level are averaged over about 0.1 eV, so beside a steep edge they take in its tail.", "The empty d shell of Rb isn't projected on, though those of Ca, Sr and Ba are. So the other atoms' figures take in part of that weight, and can read up to about a fifth higher than they would beside one of those three.", "The rest of the states lies in shells that aren't named, such as most elements' outer s, or in no orbital, as between the atoms. Most metals' empty p shells aren't projected on, so their neighbours' counts and shares take in part of that weight.", "These states are calculated without spin–orbit coupling, which would split In 5p and Rb 4p."], "structure": {"cell": {"a": 5.045, "c": 8.76}, "sites": [["Rb", "1a", 0, 0, 0], ["Na", "1b", 0, 0, 0.5], ["In", "4h", "1/3", "2/3", 0.3102]], "relaxed_in": "r²SCAN", "starting_structure": "a guess, made by putting other elements into another crystal's structure, and relaxing or resizing it with learned potentials"}, "values": {"filled_shells": {"Rb 4p": {"electrons_per_atom": 6.0, "centre_eV": -12.55, "lower_mark_eV": -12.6, "upper_mark_eV": -12.5}, "In 5s": {"electrons_per_atom": 1.2, "centre_eV": -5.65, "lower_mark_eV": -7.9, "upper_mark_eV": -2.5}, "In 5p": {"electrons_per_atom": 2.2, "centre_eV": -2.44, "lower_mark_eV": -6.4, "upper_mark_eV": -0.5}}, "states_at_the_fermi_level_per_eV_per_atom": 0.31, "mean_states_per_eV_per_atom_in_ranges_from_the_fermi_level": {"−1.5 to 0 eV": 0.4, "−0.3 to 0 eV": 0.29, "0 to 0.3 eV": 0.34, "0 to 1.5 eV": 0.41}, "shares_at_the_fermi_level_percent": {"In 5p": 88, "In 5s": 5, "the rest": 8}, "states_at_the_fermi_level_per_eV_per_atom_of_its_element": {"In 5s": 0.021, "In 5p": 0.41}}, "ground_state": {"method": "r²SCAN", "program": "our DFT code", "energy_above_hull_meV_per_atom": 19, "magnetic_order": "none"}, "notes_on_the_results": {"notes": ["Within 1.5 eV of the Fermi level the density of states, per eV and atom and averaged over about 0.1 eV, is highest (0.57) at +0.70 eV. Within 1.5 eV of the Fermi level it is lowest (0.23) at −0.35 eV."]}, "run_times": {"this_property": ["Our DFT code, r²SCAN single point with density of states (6 atoms, 256 k-points, 1,800-point k-mesh for the density of states): 34 s on 4 vCPUs (Intel Xeon)."]}}